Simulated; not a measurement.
{"formula": "Mg2AlSn", "space_group": "P2_1/m", "property": "Bader charges", "method": {"name": "r²SCAN, with Bader's analysis of the density", "program": "our DFT code", "known_error": "In our tests on over 100 crystals, our DFT code's and VASP's mean charges of an element differed by 0.01 e in the median, and by about 0.3 e at most, in perchlorates, where our DFT code's match a calculation with all the electrons."}, "notes": ["A Bader charge is not an oxidation state: in a salt it's usually smaller, and in an alloy it also counts how the atoms share the space.", "Our own script averages the atoms' charges, and gives any maximum of the density on a bond between two like atoms of a non-metal or metalloid to those atoms.", "Electrons between the atoms, as in an electride, count as an atom's unless the density has a maximum there.", "The values leave out spin–orbit coupling."], "structure": {"cell": {"a": 5.481, "b": 4.291, "c": 8.104, "beta": 102.53}, "sites": [["Mg", "2e", 0.1997, 0.25, 0.4343], ["Mg", "2e", 0.6749, 0.25, 0.9306], ["Al", "2e", 0.626, 0.25, 0.2972], ["Sn", "2e", 0.117, 0.25, 0.7946]], "relaxed_in": "r²SCAN", "starting_structure": "a guess, made by putting other elements into a known structure and scaling its cell"}, "values": {"mean_charges_e": {"Mg": 1.5, "Al": -0.67, "Sn": -2.33}, "mean_basin_volumes_Å3": {"Mg": 7.9, "Al": 31.2, "Sn": 46.0}}, "ground_state": {"method": "r²SCAN", "program": "our DFT code", "energy_above_hull_meV_per_atom": 185, "magnetic_order": "none"}, "run_times": {"this_property": ["Our DFT code, r²SCAN single point with Bader charges (8 atoms, 480 k-points): 10 s on 16 vCPUs (AMD EPYC)."]}}